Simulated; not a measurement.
{"subject": "Diffusion of Be along the coincidence interface of Rh(111) with Ti-terminated TiN(111)", "series": ["Solutes and the host's own atoms diffusing along the coincidence interface of Rh(111) with Ti-terminated TiN(111), in which the moving element changes", "Diffusion of Be along interfaces of Rh (fcc), in which the liner or cap changes"], "method": "Plane-wave PAW r²SCAN, at a cutoff of 510 eV, with no spin–orbit coupling, zero-point energy, tunnelling or entropy. The periodic cell has 187 sites and one defect, 10.7 Å from its images. Its size is fixed, as are the atoms at its second interface, 13.2 Å away through the Rh and 9.4 Å on the other side. The perfect crystal's cell has 108 sites, and meshes that are about as dense. A learned potential proposed the defect's forms and the hops between them, some of several atoms at once, from 4.5 Å into the Rh, where heights are negative, to 1.0 Å beyond the interface. The guest wasn't tried on the sites of the TiN or inside that, where it may lie lower. An optimiser of ours then relaxed on r²SCAN's forces the forms that might be lowest, and the forms and saddles of the lowest routes, aiming at 0.03 eV/Å, on 4 k-points and with a Gaussian smearing of 0.25 eV. Those runs had no spin. It passed by those of the host's hops that the potential, corrected by the case's DFT results, put about 0.3 eV or more under their route's top. Hops in which atoms pass from site to site in a ring round the cell were left out. Each relaxed hop was traced from end to end, in steps that move no atom by more than about 1 Å, so a short one may have no points but its ends and its top. No frequencies were calculated. Each energy is a single point on 25 k-points, with a search for lower electronic states, extrapolated from a smearing of 0.15 eV. There the program solves a few k-points and interpolates to the rest, and the search's trials take a coarser mesh. The other methods are such single points on r²SCAN's deciding structures, on 25 k-points, scaled to their own volume of Rh: PBEsol (480 eV, lengths × 0.9943) and RPBE (480 eV, lengths × 1.0142). Lengths, charges and moments are r²SCAN's. A route is a chain of hops that carries Be on without end, at least partly along the named direction, and its migration barrier is its highest point over that defect's lowest form. A guest and its vacancy or extra atom travel together, within about half the cell's width, so routes on which they part are left out. Each activation energy counts from the lowest state in its own cell, so where the interface binds the mover it can have a higher one than the crystal and still carry more. An activation energy adds the cost of forming that defect from the lowest state of Be in the same cell, with the host's atoms taken from or given to the perfect crystal.", "known_errors": "In random cases without a gap, a second search, twice as hard and on another potential, changed the easiest direction's value by 0.03 eV on average (2% of the mean value), and by over 0.1 eV in 4 of 32, and the other direction's by 0.02 eV on average (1% of the mean value), and by over 0.1 eV in 3 of 32. In tests, mostly of metals' grain boundaries, a new search in a cell of about twice the area changed the easiest direction's value by 0.15 eV on average (8% of the mean value), and by over 0.1 eV in 7 of 12, and the other direction's by 0.13 eV on average (6% of the mean value), and by over 0.1 eV in 3 of 11. One ordered boundary or interface at 0 K isn't a real one, which is more disordered and has many routes.", "lab_check": "This sort missed its lab check, of activation energies along wires' interfaces. Differences between liners or caps were off by 0.39 eV, or 128% of their measured size. Real liners and caps are often amorphous, and ours are crystals.", "clean_interface": {"method": "r²SCAN", "surface_cells_of_wire_and_partner": [16, 13], "angle_between_their_shortest_lattice_vectors_deg": 13.9, "wire_strain_percent": 0, "partner_principal_strains_percent": [-0.4, -0.4], "wire_thickness_A": 13.2, "partner_thickness_A": 9.4, "wire_atoms_in_a_full_layer": 16, "wire_atoms_added_at_the_interface": 0, "wires_outer_layers": [{"atoms": 16, "spacing_from_the_partners_first_layer_A": 2.15}], "pairs_across_the_interface": {"Rh-N": {"shortest_A": 3.32}, "Rh-Ti": {"shortest_A": 2.34, "within_3.62_A": {"pairs_per_nm2": 54.0, "mean_A": 2.91}}}, "work_of_separation_J_m2": 5.56, "work_of_parting_one_layer_within_the_wire_J_m2": 3.4, "found_by": "learned potentials' searches over translations and the number of the wire's atoms, with the lowest forms relaxed in r²SCAN. The orientation and termination were chosen, and the interface was kept sharp."}, "doubts": ["Some of these results are doubtful; see the notes after them."], "in_the_perfect_crystal": [{"defect": "Be on a site", "searched": {"PET-MAD": {"starts": 5, "forms": 1}, "r²SCAN": {"forms": 1}}, "forms": [{"form": "A", "Be": {"neighbours_A": {"Rh": [2.65, 2.65, 2.65, 2.65, 2.65, 2.65, 2.65, 2.65, 2.65, 2.65, 2.65, 2.65]}, "next_atom_beyond_those_A": 3.79, "Voronoi_volume_A3": 13.1, "from_the_nearest_Rh_site_A": 0.0, "Bader_charge_e": 1.5}, "over_the_lowest_form_eV": {"r²SCAN": 0.0}}], "lowest_form_over_the_lowest_state_of_Be_here_eV": {"r²SCAN": 0.0, "PBEsol": 0.0, "RPBE": 0.0}}, {"defect": "Be in place of Rh, with one Rh vacancy", "searched": {"PET-MAD": {"starts": 20, "forms": 5, "paths": 11}, "r²SCAN": {"forms": 4, "paths": 2}}, "forms": [{"form": "A", "Be": {"neighbours_A": {"Rh": [2.65, 2.65, 2.65, 2.65, 2.65, 2.65, 2.65, 2.65, 2.65, 2.65, 2.65, 2.65]}, "next_atom_beyond_those_A": 3.79, "Voronoi_volume_A3": 13.2, "from_the_nearest_Rh_site_A": 0.0, "Bader_charge_e": 1.5}, "emptiest_Rh_site_before_it_was_emptied": {"neighbours_A": {"Rh": [2.69, 2.69, 2.69, 2.69, 2.69, 2.69, 2.69, 2.69, 2.69, 2.69, 2.69, 2.69]}, "next_atom_beyond_those_A": 3.8, "Voronoi_volume_A3": 13.7}, "nearest_atom_to_that_site_now_A": 2.64, "Be_to_that_A": 7.11, "over_the_lowest_form_eV": {"r²SCAN": 0.0}}, {"form": "B", "Be": {"neighbours_A": {"Rh": [2.63, 2.63, 2.63, 2.63, 2.64, 2.65, 2.65, 2.65, 2.65, 2.66, 2.69, 2.69]}, "next_atom_beyond_those_A": 3.78, "Voronoi_volume_A3": 13.2, "from_the_nearest_Rh_site_A": 0.02, "Bader_charge_e": 1.49}, "emptiest_Rh_site_before_it_was_emptied": {"neighbours_A": {"Rh": [2.69, 2.69, 2.69, 2.69, 2.69, 2.69, 2.69, 2.69, 2.69, 2.69, 2.69, 2.69]}, "next_atom_beyond_those_A": 3.8, "Voronoi_volume_A3": 13.7}, "nearest_atom_to_that_site_now_A": 2.64, "Be_to_that_A": 4.68, "over_the_lowest_form_eV": {"r²SCAN": 0.04}}, {"form": "C", "Be": {"neighbours_A": {"Rh": [2.59, 2.62, 2.62, 2.62, 2.62, 2.63, 2.64, 2.65, 2.65, 2.66, 2.66]}, "next_atom_beyond_those_A": 3.75, "Voronoi_volume_A3": 13.8, "from_the_nearest_Rh_site_A": 0.06, "Bader_charge_e": 1.48}, "emptiest_Rh_site_before_it_was_emptied": {"neighbours_A": {"Rh": [2.69, 2.69, 2.69, 2.69, 2.69, 2.69, 2.69, 2.69, 2.69, 2.69, 2.69, 2.69]}, "next_atom_beyond_those_A": 3.8, "Voronoi_volume_A3": 13.7}, "nearest_atom_to_that_site_now_A": 2.62, "Be_to_that_A": 2.75, "over_the_lowest_form_eV": {"r²SCAN": 0.12}}], "lowest_form_over_the_lowest_state_of_Be_here_eV": {"r²SCAN": 1.79, "PBEsol": 2.04, "RPBE": 1.68}, "main_hops": [{"hop": 1, "between_forms": ["C", "C"], "atoms_that_move_A": [["Be", 2.81]], "Be_at_the_top": {"neighbours_A": {"Rh": [2.3, 2.3, 2.3, 2.3]}, "next_atom_beyond_those_A": 2.93, "Voronoi_volume_A3": 16.0, "Bader_charge_e": 1.59}, "top_over_its_two_ends_eV": {"r²SCAN": [0.33, 0.33]}, "top_over_the_lowest_form_eV": {"r²SCAN": 0.45}}, {"hop": 2, "between_forms": ["C", "C"], "atoms_that_move_A": [["Rh", 2.55]], "Rh_at_the_top": {"neighbours_A": {"Be": [2.24], "Rh": [2.41, 2.52, 2.66, 2.66, 2.77]}, "next_atom_beyond_those_A": 3.12, "Voronoi_volume_A3": 16.9, "Bader_charge_e": -0.34}, "top_over_its_two_ends_eV": {"r²SCAN": [1.09, 1.09]}, "top_over_the_lowest_form_eV": {"r²SCAN": 1.21}}], "lowest_route_in_any_direction": {"hops_in_a_repeat": 4, "repeat_A": 2.69, "highest_hop": 2, "migration_barrier_eV": {"r²SCAN": 1.21, "PBEsol": 1.32, "RPBE": 1.1}}}, {"defect": "Be as an interstitial, or on a site beside an interstitial Rh atom", "searched": {"PET-MAD": {"starts": 39, "forms": 4, "paths": 25}, "r²SCAN": {"forms": 1, "paths": 1}}, "forms": [{"form": "A", "Be": {"neighbours_A": {"Rh": [2.08, 2.08, 2.08, 2.08, 2.08, 2.08]}, "next_atom_beyond_those_A": 3.3, "Voronoi_volume_A3": 8.9, "from_the_nearest_Rh_site_A": 1.9, "Bader_charge_e": 1.55}, "over_the_lowest_form_eV": {"r²SCAN": 0.0}}], "lowest_form_over_the_lowest_state_of_Be_here_eV": {"r²SCAN": 1.32, "PBEsol": 1.51, "RPBE": 1.21}, "main_hops": [{"hop": 1, "between_forms": ["A", "A"], "atoms_that_move_A": [["Be", 2.69]], "Be_at_the_top": {"neighbours_A": {"Rh": [1.86, 1.86]}, "next_atom_beyond_those_A": 2.19, "Voronoi_volume_A3": 9.9, "Bader_charge_e": 1.54}, "top_over_its_two_ends_eV": {"r²SCAN": [2.32, 2.32]}, "top_over_the_lowest_form_eV": {"r²SCAN": 2.32}}], "lowest_route_in_any_direction": {"hops_in_a_repeat": 1, "repeat_A": 2.69, "highest_hop": 1, "migration_barrier_eV": {"r²SCAN": 2.32, "PBEsol": 2.37, "RPBE": 2.13}}}], "at_the_interface": [{"defect": "Be on a site", "searched": {"PET-MAD": {"starts": 28, "forms": 12}, "r²SCAN": {"forms": 6}}, "forms": [{"form": "A", "Be": {"height_A": -3.48, "neighbours_A": {"Rh": [2.53, 2.53, 2.53, 2.67, 2.67, 2.67, 2.67, 2.67, 2.68, 2.71, 2.71, 2.72]}, "next_atom_beyond_those_A": 3.72, "Voronoi_volume_A3": 13.0, "from_the_nearest_Rh_site_A": 0.09, "Bader_charge_e": 1.47}, "over_the_lowest_form_eV": {"r²SCAN": 0.0}}, {"form": "B", "Be": {"height_A": -3.44, "neighbours_A": {"Rh": [2.51, 2.58, 2.59, 2.6, 2.61, 2.64, 2.68, 2.69, 2.7, 2.74, 2.78, 2.87]}, "next_atom_beyond_those_A": 3.69, "Voronoi_volume_A3": 13.3, "from_the_nearest_Rh_site_A": 0.1, "Bader_charge_e": 1.45}, "over_the_lowest_form_eV": {"r²SCAN": 0.04}}, {"form": "C", "Be": {"height_A": -3.4, "neighbours_A": {"Rh": [2.56, 2.59, 2.6, 2.63, 2.64, 2.64, 2.65, 2.67, 2.67, 2.73, 2.81, 2.83]}, "next_atom_beyond_those_A": 3.74, "Voronoi_volume_A3": 13.4, "from_the_nearest_Rh_site_A": 0.08, "Bader_charge_e": 1.44}, "over_the_lowest_form_eV": {"r²SCAN": 0.04}}], "lowest_form_over_the_lowest_state_of_Be_here_eV": {"r²SCAN": 0.0, "PBEsol": 0.0, "RPBE": 0.0}}, {"defect": "Be in place of Rh, with one Rh vacancy", "searched": {"PET-MAD": {"starts": 292, "forms": 282, "paths": 743}, "r²SCAN": {"forms": 28, "paths": 9, "further_tops_looked_at": 19}}, "forms": [{"form": "A", "Be": {"height_A": -3.49, "neighbours_A": {"Rh": [2.49, 2.52, 2.53, 2.61, 2.62, 2.64, 2.65, 2.66, 2.69, 2.7, 2.72]}, "next_atom_beyond_those_A": 3.67, "Voronoi_volume_A3": 13.4, "from_the_nearest_Rh_site_A": 0.13, "Bader_charge_e": 1.45}, "emptiest_Rh_site_before_it_was_emptied": {"height_A": -1.18, "neighbours_A": {"Ti": [2.34], "Rh": [2.65, 2.65, 2.65, 2.66, 2.68, 2.69, 2.7, 2.71, 2.73]}, "next_atom_beyond_those_A": 3.4, "Voronoi_volume_A3": 14.0}, "nearest_atom_to_that_site_now_A": 2.12, "Be_to_that_A": 2.75, "over_the_lowest_form_eV": {"r²SCAN": 0.0}}, {"form": "B", "Be": {"height_A": -3.42, "neighbours_A": {"Rh": [2.52, 2.56, 2.59, 2.6, 2.63, 2.66, 2.66, 2.68, 2.71, 2.74, 2.78, 2.88]}, "next_atom_beyond_those_A": 3.69, "Voronoi_volume_A3": 13.3, "from_the_nearest_Rh_site_A": 0.08, "Bader_charge_e": 1.44}, "emptiest_Rh_site_before_it_was_emptied": {"height_A": -1.18, "neighbours_A": {"Ti": [2.34], "Rh": [2.65, 2.65, 2.65, 2.66, 2.68, 2.69, 2.7, 2.71, 2.73]}, "next_atom_beyond_those_A": 3.4, "Voronoi_volume_A3": 14.0}, "nearest_atom_to_that_site_now_A": 2.13, "Be_to_that_A": 4.65, "over_the_lowest_form_eV": {"r²SCAN": 0.02}}, {"form": "C", "Be": {"height_A": -3.42, "neighbours_A": {"Rh": [2.5, 2.58, 2.6, 2.6, 2.6, 2.66, 2.67, 2.68, 2.69, 2.73, 2.79, 2.84]}, "next_atom_beyond_those_A": 3.68, "Voronoi_volume_A3": 13.3, "from_the_nearest_Rh_site_A": 0.12, "Bader_charge_e": 1.45}, "emptiest_Rh_site_before_it_was_emptied": {"height_A": -1.18, "neighbours_A": {"Ti": [2.34], "Rh": [2.65, 2.65, 2.65, 2.66, 2.68, 2.69, 2.7, 2.71, 2.73]}, "next_atom_beyond_those_A": 3.4, "Voronoi_volume_A3": 14.0}, "nearest_atom_to_that_site_now_A": 2.13, "Be_to_that_A": 3.94, "over_the_lowest_form_eV": {"r²SCAN": 0.03}}, {"form": "D", "Be": {"height_A": -3.46, "neighbours_A": {"Rh": [2.5, 2.52, 2.57, 2.57, 2.6, 2.61, 2.65, 2.65, 2.79, 2.83, 2.88]}, "next_atom_beyond_those_A": 3.65, "Voronoi_volume_A3": 14.0, "from_the_nearest_Rh_site_A": 0.13, "Bader_charge_e": 1.45}, "emptiest_Rh_site_before_it_was_emptied": {"height_A": -3.31, "neighbours_A": {"Rh": [2.66, 2.67, 2.67, 2.68, 2.69, 2.69, 2.69, 2.7, 2.72, 2.73, 2.77, 2.79]}, "next_atom_beyond_those_A": 3.75, "Voronoi_volume_A3": 14.0}, "nearest_atom_to_that_site_now_A": 2.57, "Be_to_that_A": 2.75, "over_the_lowest_form_eV": {"r²SCAN": 0.4}}, {"form": "E", "Be": {"height_A": -3.41, "neighbours_A": {"Rh": [2.53, 2.56, 2.58, 2.58, 2.58, 2.58, 2.67, 2.68, 2.76, 2.8, 2.84]}, "next_atom_beyond_those_A": 3.68, "Voronoi_volume_A3": 14.1, "from_the_nearest_Rh_site_A": 0.14, "Bader_charge_e": 1.43}, "emptiest_Rh_site_before_it_was_emptied": {"height_A": -3.31, "neighbours_A": {"Rh": [2.66, 2.67, 2.67, 2.68, 2.69, 2.69, 2.69, 2.7, 2.72, 2.73, 2.77, 2.79]}, "next_atom_beyond_those_A": 3.75, "Voronoi_volume_A3": 14.0}, "nearest_atom_to_that_site_now_A": 2.57, "Be_to_that_A": 2.77, "over_the_lowest_form_eV": {"r²SCAN": 0.43}}, {"form": "F", "Be": {"height_A": -3.37, "neighbours_A": {"Rh": [2.49, 2.53, 2.57, 2.62, 2.63, 2.64, 2.73, 2.74, 2.75, 2.76, 2.79]}, "next_atom_beyond_those_A": 3.66, "Voronoi_volume_A3": 14.2, "from_the_nearest_Rh_site_A": 0.16, "Bader_charge_e": 1.41}, "emptiest_Rh_site_before_it_was_emptied": {"height_A": -3.33, "neighbours_A": {"Rh": [2.66, 2.67, 2.67, 2.67, 2.67, 2.69, 2.69, 2.69, 2.7, 2.73, 2.77, 2.79]}, "next_atom_beyond_those_A": 3.79, "Voronoi_volume_A3": 13.9}, "nearest_atom_to_that_site_now_A": 2.58, "Be_to_that_A": 2.8, "over_the_lowest_form_eV": {"r²SCAN": 0.43}}, {"form": "G", "Be": {"height_A": -3.5, "neighbours_A": {"Rh": [2.47, 2.53, 2.55, 2.59, 2.6, 2.65, 2.67, 2.68, 2.7, 2.72, 2.87]}, "next_atom_beyond_those_A": 3.64, "Voronoi_volume_A3": 13.7, "from_the_nearest_Rh_site_A": 0.15, "Bader_charge_e": 1.44}, "emptiest_Rh_site_before_it_was_emptied": {"height_A": -1.05, "neighbours_A": {"Ti": [2.47, 2.77], "Rh": [2.62, 2.68, 2.69, 2.72, 2.72, 2.74, 2.74, 2.76, 2.79]}, "next_atom_beyond_those_A": 3.15, "Voronoi_volume_A3": 14.2}, "nearest_atom_to_that_site_now_A": 2.36, "Be_to_that_A": 2.86, "over_the_lowest_form_eV": {"r²SCAN": 0.64}}], "lowest_form_over_the_lowest_state_of_Be_here_eV": {"r²SCAN": 1.42, "PBEsol": 1.51, "RPBE": 1.34}, "main_hops": [{"hop": 1, "between_forms": ["E", "F"], "atoms_that_move_A": [["Be", 2.92]], "Be_at_the_top": {"height_A": -3.32, "neighbours_A": {"Rh": [2.29, 2.32, 2.36, 2.38]}, "next_atom_beyond_those_A": 2.92, "Voronoi_volume_A3": 16.5, "Bader_charge_e": 1.56}, "top_over_its_two_ends_eV": {"r²SCAN": [0.42, 0.42]}, "top_over_the_lowest_form_eV": {"r²SCAN": 0.85}}, {"hop": 2, "between_forms": ["one that isn't listed", "one that isn't listed"], "atoms_that_move_A": [["Rh", 2.64]], "Rh_at_the_top": {"height_A": -3.38, "neighbours_A": {"Be": [2.23], "Rh": [2.51, 2.54, 2.68, 2.68, 2.81]}, "next_atom_beyond_those_A": 3.14, "Voronoi_volume_A3": 17.5, "Bader_charge_e": -0.39}, "top_over_the_lowest_form_eV": {"r²SCAN": 1.35}}, {"hop": 3, "between_forms": ["E", "one that isn't listed"], "atoms_that_move_A": [["Rh", 2.65]], "Rh_at_the_top": {"height_A": -3.2, "neighbours_A": {"Be": [2.26], "Rh": [2.42, 2.57, 2.68, 2.71, 2.78]}, "next_atom_beyond_those_A": 3.11, "Voronoi_volume_A3": 17.3, "Bader_charge_e": -0.36}, "top_over_the_lowest_form_eV": {"r²SCAN": 1.43}}, {"hop": 4, "between_forms": ["G", "D"], "atoms_that_move_A": [["Rh", 2.52]], "Rh_at_the_top": {"height_A": -2.5, "neighbours_A": {"Be": [2.24], "Rh": [2.46, 2.56, 2.65, 2.81, 2.89, 2.94, 2.99]}, "next_atom_beyond_those_A": 3.31, "Voronoi_volume_A3": 17.2, "Bader_charge_e": -0.4}, "top_over_its_two_ends_eV": {"r²SCAN": [0.79, 1.03]}, "top_over_the_lowest_form_eV": {"r²SCAN": 1.43}}], "lowest_route_along_[-101]": {"hops_in_a_repeat": 21, "repeat_A": {"[-101]": 5.38, "[1-21]": 9.31}, "highest_hop": 4, "migration_barrier_eV": {"r²SCAN": 1.43, "PBEsol": 1.73, "RPBE": 1.31}}, "lowest_route_along_[1-21]": {"hops_in_a_repeat": 21, "repeat_A": {"[-101]": 5.38, "[1-21]": 9.31}, "highest_hop": 4, "migration_barrier_eV": {"r²SCAN": 1.43, "PBEsol": 1.73, "RPBE": 1.31}}}, {"defect": "Be as an interstitial, or on a site beside an interstitial Rh atom", "searched": {"PET-MAD": {"starts": 256, "forms": 31, "paths": 288}, "r²SCAN": {"forms": 5, "paths": 4, "further_tops_looked_at": 4}}, "forms": [{"form": "A", "Be": {"height_A": -2.19, "neighbours_A": {"Rh": [2.07, 2.08, 2.1, 2.11, 2.12, 2.12]}, "next_atom_beyond_those_A": 3.24, "Voronoi_volume_A3": 9.2, "from_the_nearest_Rh_site_A": 1.88, "Bader_charge_e": 1.54}, "over_the_lowest_form_eV": {"r²SCAN": 0.0}}, {"form": "B", "Be": {"height_A": -2.18, "neighbours_A": {"Rh": [2.05, 2.1, 2.1, 2.11, 2.12, 2.13]}, "next_atom_beyond_those_A": 3.15, "Voronoi_volume_A3": 9.3, "from_the_nearest_Rh_site_A": 1.85, "Bader_charge_e": 1.54}, "over_the_lowest_form_eV": {"r²SCAN": 0.06}}, {"form": "C", "Be": {"height_A": -2.2, "neighbours_A": {"Rh": [2.05, 2.08, 2.1, 2.11, 2.12, 2.13]}, "next_atom_beyond_those_A": 3.18, "Voronoi_volume_A3": 9.2, "from_the_nearest_Rh_site_A": 1.83, "Bader_charge_e": 1.55}, "over_the_lowest_form_eV": {"r²SCAN": 0.08}}, {"form": "D", "Be": {"height_A": -2.21, "neighbours_A": {"Rh": [2.08, 2.08, 2.08, 2.11, 2.11, 2.11]}, "next_atom_beyond_those_A": 3.31, "Voronoi_volume_A3": 9.2, "from_the_nearest_Rh_site_A": 1.9, "Bader_charge_e": 1.55}, "over_the_lowest_form_eV": {"r²SCAN": 0.1}}], "lowest_form_over_the_lowest_state_of_Be_here_eV": {"r²SCAN": 1.03, "PBEsol": 1.2, "RPBE": 0.9}, "main_hops": [{"hop": 1, "between_forms": ["A", "one that isn't listed"], "atoms_that_move_A": [["Be", 2.6]], "Be_at_the_top": {"height_A": -2.12, "neighbours_A": {"Rh": [1.9, 1.91, 2.29, 2.3, 2.34, 2.37]}, "next_atom_beyond_those_A": 2.93, "Voronoi_volume_A3": 10.0, "Bader_charge_e": 1.55}, "top_over_the_lowest_form_eV": {"r²SCAN": 1.55}}, {"hop": 2, "between_forms": ["B", "one that isn't listed"], "atoms_that_move_A": [["Be", 2.76]], "Be_at_the_top": {"height_A": -2.13, "neighbours_A": {"Rh": [1.91, 1.93, 2.25, 2.28, 2.29, 2.31]}, "next_atom_beyond_those_A": 3.04, "Voronoi_volume_A3": 9.9, "Bader_charge_e": 1.55}, "top_over_the_lowest_form_eV": {"r²SCAN": 1.6}}, {"hop": 3, "between_forms": ["D", "B"], "atoms_that_move_A": [["Be", 2.71]], "Be_at_the_top": {"height_A": -2.11, "neighbours_A": {"Rh": [1.89, 1.91, 2.28, 2.3, 2.34, 2.35]}, "next_atom_beyond_those_A": 3.0, "Voronoi_volume_A3": 10.0, "Bader_charge_e": 1.54}, "top_over_its_two_ends_eV": {"r²SCAN": [1.52, 1.56]}, "top_over_the_lowest_form_eV": {"r²SCAN": 1.62}}], "lowest_route_along_[-101]": {"hops_in_a_repeat": 5, "repeat_A": {"[-101]": 5.37, "[1-21]": 9.31}, "highest_hop": 3, "migration_barrier_eV": {"r²SCAN": 1.62, "PBEsol": 1.65, "RPBE": 1.48}}, "lowest_route_along_[1-21]": {"hops_in_a_repeat": 5, "repeat_A": {"[-101]": 5.37, "[1-21]": 9.31}, "highest_hop": 3, "migration_barrier_eV": {"r²SCAN": 1.62, "PBEsol": 1.65, "RPBE": 1.48}}}], "result": {"in the perfect crystal": {"carried_in_r²SCAN_by": "Be in place of Rh, with one Rh vacancy", "activation_energy_eV": {"r²SCAN": 3.01, "PBEsol": 3.36, "RPBE": 2.78}}, "along [-101]": {"carried_in_r²SCAN_by": "Be as an interstitial, or on a site beside an interstitial Rh atom", "activation_energy_eV": {"r²SCAN": 2.66, "PBEsol": 2.84, "RPBE": 2.38}}, "along [1-21]": {"carried_in_r²SCAN_by": "Be as an interstitial, or on a site beside an interstitial Rh atom", "activation_energy_eV": {"r²SCAN": 2.66, "PBEsol": 2.84, "RPBE": 2.38}}, "segregation_energy_eV_negative_if_bound": {"r²SCAN": -0.05, "PBEsol": -0.09, "RPBE": -0.06}, "easiest_top_over_the_lowest_state_in_the_perfect_crystal_eV": {"r²SCAN": 2.6, "PBEsol": 2.75, "RPBE": 2.32}, "easiest_direction_less_the_perfect_crystal_eV": {"r²SCAN": -0.35, "PBEsol": -0.52, "RPBE": -0.41}, "agreement": "The methods agree on the sign. In r²SCAN, PBEsol and RPBE the activation energy is lower along the interface. They span 0.17 eV, or 33% of the largest.", "with_the_segregation_energy_counted": {"about": "That difference plus the segregation energy is the change in the activation energy of the flux of Be, while it's dilute and in equilibrium with the perfect crystal. A strongly bound one soon fills its sites, and then gains less.", "easiest_direction_less_the_perfect_crystal_eV": {"r²SCAN": -0.4, "PBEsol": -0.61, "RPBE": -0.47}, "agreement": "The methods agree on the sign. In r²SCAN, PBEsol and RPBE that flux has a lower activation energy along the interface. They span 0.21 eV, or 34% of the largest."}, "log10_rates": {"about": "The common logarithm of (kT/h) exp(−E/kT), per second, with that activation energy as E. The prefactor is assumed, and entropies and correlation are left out, so it may be off by a few powers of ten.", "at_100_C": {"easiest direction": {"r²SCAN": -23.0, "PBEsol": -25.5, "RPBE": -19.3, "spread": 6.2}, "perfect crystal": {"r²SCAN": -27.8, "PBEsol": -32.5, "RPBE": -24.7, "spread": 7.8}}, "at_400_C": {"easiest direction": {"r²SCAN": -6.8, "PBEsol": -8.1, "RPBE": -4.7, "spread": 3.4}, "perfect crystal": {"r²SCAN": -9.4, "PBEsol": -12.0, "RPBE": -7.7, "spread": 4.3}}}}, "structures": {"of": "Be as an interstitial, or on a site beside an interstitial Rh atom, at the interface, relaxed in r²SCAN", "cell_A": [[10.7495, 0.0, 0.0], [-5.3747, 9.3093, 0.0], [5.3747, -3.1031, 22.6404]], "interface_at_z_A": 11.32, "symbols": "N N N N N N N N N N N N N Ti Ti Ti Ti Ti Ti Ti Ti Ti Ti Ti Ti Ti Rh Rh Rh Rh Rh Rh Rh Rh Rh Rh Rh Rh Rh Rh Rh Rh Ti Ti Ti Ti Ti Ti Ti Ti Ti Ti Ti Ti Ti N N N N N N N N N N N N N Ti Ti Ti Ti Ti Ti Ti Ti Ti Ti Ti Ti Ti N N N N N N N N N N N N N Ti Ti Ti Ti Ti Ti Ti Ti Ti Ti Ti Ti Ti Rh Rh Rh Rh Rh Rh Rh Rh Rh Rh Rh Rh Rh Rh Rh Rh Rh Rh Rh Rh Rh Rh Rh Rh Rh Rh Rh Rh Rh Rh Rh Rh Rh Rh Rh Rh Rh Rh Rh Rh Rh Rh Rh Rh Rh Rh Rh Rh Rh Rh Rh Rh Rh Rh Rh Rh Rh Rh Rh Rh Rh Rh Rh Rh Rh Rh Rh Rh Rh Rh Rh Rh Rh Rh Rh Rh Rh Rh Rh Rh Be", "lowest_form_A": [[9.93, 3.37, 18.46], [12.0, 1.18, 18.49], [2.04, 4.05, 18.47], [14.06, -0.97, 18.46], [4.16, 1.89, 18.52], [4.92, 4.77, 18.52], [-0.01, 6.21, 18.44], [6.21, -0.24, 18.47], [7.03, 2.67, 18.52], [7.85, 5.52, 18.47], [8.24, -2.38, 18.46], [9.1, 0.5, 18.49], [11.13, -1.67, 18.49], [8.7, 2.19, 19.66], [10.74, 0.0, 19.64], [11.54, 2.84, 19.67], [12.8, -2.11, 19.67], [2.91, 0.68, 19.66], [3.64, 3.53, 19.66], [9.51, 5.06, 19.66], [4.99, -1.45, 19.66], [5.87, 1.4, 19.66], [6.59, 4.39, 19.66], [1.61, 5.72, 19.66], [7.88, -0.72, 19.67], [4.5, 6.45, 19.66], [-0.01, 6.21, 21.76], [3.95, -0.75, 21.79], [2.63, 1.65, 21.8], [1.39, 3.95, 21.79], [2.73, 6.26, 21.79], [6.63, -0.76, 21.79], [5.28, 1.58, 21.92], [4.09, 3.95, 21.92], [5.47, 6.21, 21.8], [9.43, -0.79, 21.76], [8.0, 1.46, 21.8], [6.73, 3.8, 21.92], [8.09, 6.13, 21.79], [12.08, -0.73, 21.76], [10.71, 1.54, 21.76], [9.42, 3.81, 21.79], [7.4, 7.16, 12.44], [9.49, 4.93, 12.38], [4.86, -1.39, 12.4], [0.86, 2.87, 12.4], [1.71, 5.79, 12.41], [7.82, -0.67, 12.4], [2.85, 0.74, 12.39], [3.74, 3.6, 12.44], [4.57, 6.49, 12.43], [10.74, 0.01, 12.42], [5.75, 1.44, 12.46], [6.6, 4.25, 12.45], [8.68, 2.11, 12.39], [-1.68, 6.65, 13.55], [0.43, 4.55, 13.54], [1.2, 7.43, 13.55], [2.49, 2.39, 13.61], [3.31, 5.27, 13.61], [9.48, -1.16, 13.58], [4.51, 0.25, 13.6], [5.36, 3.1, 13.65], [6.18, 5.95, 13.62], [12.38, -0.48, 13.59], [7.42, 0.98, 13.61], [8.26, 3.8, 13.59], [10.35, 1.68, 13.57], [7.84, 5.49, 14.79], [9.92, 3.35, 14.78], [-0.02, 6.21, 14.74], [11.99, 1.19, 14.8], [2.06, 4.07, 14.78], [2.88, 6.94, 14.78], [3.29, -0.95, 14.79], [4.13, 1.91, 14.8], [4.94, 4.78, 14.81], [11.14, -1.66, 14.81], [6.19, -0.23, 14.78], [7.02, 2.64, 14.8], [9.08, 0.5, 14.8], [9.51, 5.02, 16.02], [11.58, 2.87, 16.03], [1.64, 5.74, 16.02], [2.89, 0.71, 16.04], [3.71, 3.58, 16.06], [4.53, 6.45, 16.05], [4.95, -1.43, 16.02], [5.78, 1.44, 16.06], [6.6, 4.3, 16.06], [12.8, -2.15, 16.03], [7.84, -0.7, 16.03], [8.68, 2.16, 16.04], [10.74, 0.01, 16.04], [8.26, 3.83, 17.29], [10.34, 1.68, 17.27], [0.41, 4.54, 17.28], [12.39, -0.49, 17.27], [2.47, 2.38, 17.29], [3.29, 5.25, 17.29], [9.09, 6.68, 17.28], [4.55, 0.24, 17.29], [5.37, 3.11, 17.32], [6.18, 5.98, 17.29], [6.6, -1.9, 17.28], [7.44, 0.97, 17.29], [9.49, -1.18, 17.27], [-4.03, 8.56, 1.41], [-0.02, 1.54, 1.42], [-1.38, 3.88, 1.44], [-2.69, 6.26, 1.43], [-1.32, 8.58, 1.43], [2.67, 1.56, 1.4], [1.3, 3.86, 1.43], [0.0, 6.21, 1.47], [1.38, 8.51, 1.42], [5.39, 1.55, 1.4], [4.02, 3.86, 1.4], [2.71, 6.18, 1.43], [4.05, 8.52, 1.41], [8.07, 1.53, 1.4], [6.71, 3.9, 1.4], [5.39, 6.22, 1.4], [-2.68, 7.78, 3.6], [1.34, 0.79, 3.6], [-0.01, 3.1, 3.61], [-1.35, 5.44, 3.61], [0.01, 7.77, 3.61], [4.04, 0.79, 3.6], [2.68, 3.1, 3.6], [1.35, 5.42, 3.61], [2.7, 7.75, 3.6], [6.72, 0.77, 3.59], [5.38, 3.1, 3.58], [4.04, 5.42, 3.59], [5.39, 7.76, 3.59], [9.41, 0.77, 3.6], [8.05, 3.1, 3.6], [6.72, 5.44, 3.59], [-1.33, 7.0, 5.77], [2.7, 0.0, 5.79], [1.34, 2.31, 5.79], [0.0, 4.65, 5.77], [1.36, 6.98, 5.77], [5.39, 0.0, 5.78], [4.04, 2.31, 5.78], [2.68, 4.65, 5.77], [4.03, 6.98, 5.77], [8.08, 0.0, 5.79], [6.72, 2.32, 5.76], [5.37, 4.66, 5.77], [6.73, 7.0, 5.76], [10.76, 0.0, 5.8], [9.41, 2.33, 5.79], [8.06, 4.68, 5.76], [0.02, 6.21, 7.92], [4.08, -0.76, 7.98], [2.71, 1.53, 8.0], [1.32, 3.84, 7.96], [2.69, 6.17, 7.96], [6.76, -0.77, 7.97], [5.4, 1.55, 7.98], [3.94, 3.8, 7.91], [5.38, 6.35, 7.89], [9.4, -0.77, 8.01], [8.07, 1.55, 8.0], [6.82, 3.82, 7.88], [8.06, 6.24, 7.96], [12.13, -0.75, 8.01], [10.74, 1.55, 8.0], [9.4, 3.9, 7.96], [1.29, 5.36, 10.13], [0.1, 7.73, 10.14], [4.12, 0.74, 10.26], [2.63, 3.02, 10.27], [3.89, 5.36, 10.41], [2.75, 7.68, 10.25], [6.79, 0.76, 10.28], [6.84, 5.56, 10.42], [5.4, 7.77, 10.3], [9.41, 0.74, 10.3], [8.05, 3.18, 10.25], [-1.33, 5.51, 10.11], [-2.62, 7.84, 10.27], [1.31, 0.78, 10.3], [-0.09, 3.1, 10.25], [5.37, 3.01, 10.42], [5.41, 4.69, 9.13]], "top_of_the_easiest_route_A": [[9.93, 3.37, 18.46], [12.0, 1.18, 18.49], [2.04, 4.05, 18.47], [14.06, -0.97, 18.46], [4.16, 1.89, 18.52], [4.92, 4.77, 18.52], [-0.01, 6.21, 18.44], [6.21, -0.24, 18.47], [7.03, 2.67, 18.52], [7.85, 5.52, 18.47], [8.24, -2.38, 18.46], [9.1, 0.5, 18.49], [11.13, -1.67, 18.49], [8.7, 2.19, 19.66], [10.74, 0.0, 19.64], [11.54, 2.84, 19.67], [12.8, -2.11, 19.67], [2.91, 0.68, 19.66], [3.64, 3.53, 19.66], [9.51, 5.06, 19.66], [4.99, -1.45, 19.66], [5.87, 1.4, 19.66], [6.59, 4.39, 19.66], [1.61, 5.72, 19.66], [7.88, -0.72, 19.67], [4.5, 6.45, 19.66], [-0.01, 6.21, 21.76], [3.95, -0.75, 21.79], [2.63, 1.65, 21.8], [1.39, 3.95, 21.79], [2.73, 6.26, 21.79], [6.63, -0.76, 21.79], [5.28, 1.58, 21.92], [4.09, 3.95, 21.92], [5.47, 6.21, 21.8], [9.43, -0.79, 21.76], [8.0, 1.46, 21.8], [6.73, 3.8, 21.92], [8.09, 6.13, 21.79], [12.08, -0.73, 21.76], [10.71, 1.54, 21.76], [9.42, 3.81, 21.79], [7.4, 7.14, 12.42], [9.51, 4.94, 12.4], [4.87, -1.4, 12.4], [0.84, 2.9, 12.51], [1.72, 5.79, 12.4], [7.83, -0.66, 12.4], [2.88, 0.71, 12.51], [3.75, 3.61, 12.42], [4.56, 6.48, 12.41], [10.73, 0.0, 12.48], [5.75, 1.47, 12.41], [6.6, 4.28, 12.4], [8.68, 2.13, 12.39], [-1.67, 6.66, 13.56], [0.44, 4.58, 13.57], [1.21, 7.43, 13.54], [2.5, 2.4, 13.63], [3.32, 5.27, 13.59], [9.47, -1.17, 13.6], [4.55, 0.25, 13.62], [5.37, 3.11, 13.62], [6.18, 5.96, 13.6], [12.39, -0.5, 13.62], [7.42, 0.99, 13.6], [8.26, 3.81, 13.59], [10.34, 1.69, 13.62], [7.84, 5.49, 14.78], [9.91, 3.36, 14.8], [-0.01, 6.21, 14.75], [11.99, 1.2, 14.84], [2.08, 4.08, 14.8], [2.88, 6.94, 14.78], [3.3, -0.97, 14.81], [4.14, 1.92, 14.81], [4.95, 4.78, 14.79], [11.14, -1.67, 14.82], [6.19, -0.23, 14.78], [7.02, 2.65, 14.79], [9.08, 0.5, 14.81], [9.5, 5.03, 16.03], [11.58, 2.88, 16.04], [1.64, 5.74, 16.03], [2.9, 0.71, 16.06], [3.72, 3.59, 16.06], [4.53, 6.45, 16.04], [4.96, -1.43, 16.03], [5.79, 1.44, 16.06], [6.6, 4.3, 16.05], [12.8, -2.15, 16.04], [7.84, -0.7, 16.04], [8.68, 2.17, 16.05], [10.74, 0.0, 16.05], [8.26, 3.84, 17.29], [10.34, 1.68, 17.28], [0.42, 4.54, 17.28], [12.4, -0.49, 17.28], [2.48, 2.38, 17.3], [3.29, 5.26, 17.29], [9.09, 6.68, 17.28], [4.55, 0.24, 17.3], [5.37, 3.11, 17.32], [6.18, 5.98, 17.29], [6.6, -1.9, 17.28], [7.44, 0.97, 17.29], [9.49, -1.18, 17.27], [-4.03, 8.56, 1.4], [-0.03, 1.54, 1.41], [-1.39, 3.87, 1.44], [-2.69, 6.25, 1.42], [-1.33, 8.58, 1.43], [2.66, 1.56, 1.4], [1.3, 3.86, 1.43], [-0.0, 6.21, 1.47], [1.38, 8.51, 1.43], [5.39, 1.55, 1.39], [4.01, 3.86, 1.4], [2.71, 6.17, 1.44], [4.05, 8.52, 1.4], [8.06, 1.53, 1.39], [6.7, 3.88, 1.38], [5.38, 6.22, 1.39], [-2.68, 7.78, 3.57], [1.33, 0.79, 3.58], [-0.02, 3.1, 3.61], [-1.36, 5.43, 3.61], [0.0, 7.77, 3.61], [4.04, 0.8, 3.58], [2.68, 3.1, 3.6], [1.34, 5.42, 3.62], [2.7, 7.75, 3.6], [6.72, 0.77, 3.6], [5.37, 3.09, 3.59], [4.03, 5.42, 3.6], [5.37, 7.75, 3.56], [9.39, 0.77, 3.58], [8.05, 3.08, 3.6], [6.71, 5.38, 3.54], [-1.36, 7.0, 5.76], [2.7, 0.01, 5.72], [1.33, 2.32, 5.81], [-0.02, 4.65, 5.78], [1.35, 6.99, 5.78], [5.38, 0.01, 5.79], [4.03, 2.32, 5.79], [2.68, 4.64, 5.79], [4.03, 6.98, 5.78], [8.07, 0.01, 5.79], [6.72, 2.32, 5.8], [5.36, 4.62, 5.78], [6.7, 6.86, 5.61], [10.73, 0.0, 5.72], [9.4, 2.32, 5.79], [8.05, 4.63, 5.77], [-0.02, 6.24, 7.92], [4.04, -0.74, 7.96], [2.67, 1.57, 8.02], [1.31, 3.88, 7.97], [2.69, 6.2, 7.96], [6.76, -0.74, 7.96], [5.38, 1.57, 8.0], [4.01, 3.86, 7.99], [5.35, 6.15, 7.96], [9.43, -0.77, 8.0], [8.07, 1.58, 8.01], [6.69, 3.88, 7.98], [8.04, 6.18, 7.92], [12.1, -0.99, 7.63], [10.74, 1.57, 8.03], [9.37, 3.91, 7.98], [1.27, 5.5, 10.12], [0.06, 7.84, 10.12], [4.07, 0.88, 10.31], [2.66, 3.27, 10.26], [4.03, 5.48, 10.24], [2.74, 7.76, 10.24], [6.78, 0.83, 10.27], [5.38, 3.18, 10.3], [6.71, 5.59, 10.27], [5.41, 7.86, 10.36], [9.41, 0.83, 10.3], [8.03, 3.26, 10.27], [-1.38, 5.63, 10.14], [-2.63, 7.94, 10.31], [1.3, 1.21, 10.72], [-0.13, 3.28, 10.3], [6.72, 9.36, 9.21]]}, "notes_on_the_results": {"doubts": ["For Be in place of Rh, with one Rh vacancy, at the interface: the host can rebuild around it into a structure that is 0.69 eV lower in r²SCAN, at the relaxations' settings. That was set aside, so its forms here are only metastable, and a route through rebuilt ones might have a lower top."]}, "run_times": ["search for forms and paths on the learned potential PET-MAD, 24 runs (107 to 188 atoms): 2 to 937 s each on 8 vCPUs (AMD EPYC, Intel Xeon).", "search for forms and paths on the learned potential PET-MAD, 2 runs (186 to 188 atoms): 2,996 to 8,675 s each on 16 vCPUs (AMD EPYC).", "force constants on the learned potential PET-MAD, from which DFT's optimiser starts, 21 runs (186 to 188 atoms): 54 to 334 s each on 8 vCPUs (AMD EPYC, Intel Xeon).", "r²SCAN relaxations of forms, paths and saddles in the DFT code, 26 runs (186 to 188 atoms): 13 to 197 s each on one H100.", "r²SCAN single point, with a search for lower electronic states, in the DFT code, 30 runs (107 to 188 atoms): 37 to 131 s each on one H100.", "PBEsol stresses of the perfect crystal, for its lattice, in the DFT code (1 atoms): 6 s on 16 vCPUs (AMD EPYC).", "PBEsol single point, with a search for lower electronic states, in the DFT code, 15 runs (107 to 188 atoms): 22 to 71 s each on one H100.", "RPBE stresses of the perfect crystal, for its lattice, in the DFT code (1 atoms): 5 s on 16 vCPUs (AMD EPYC).", "RPBE single point, with a search for lower electronic states, in the DFT code, 16 runs (107 to 188 atoms): 23 to 78 s each on one H100.", "r²SCAN single point, with a search for lower electronic states, in the DFT code (187 atoms): 116 s on one H200.", "PBEsol single point, with a search for lower electronic states, in the DFT code, 2 runs (108 to 187 atoms): 21 to 75 s each on one H200.", "r²SCAN relaxations of forms, paths and saddles in the DFT code, 8 runs (107 to 109 atoms): 353 to 870 s each on 8 vCPUs (AMD EPYC 9755).", "RPBE single point, with a search for lower electronic states, in the DFT code (108 atoms): 22 s on one H200."]}